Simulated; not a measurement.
{"formula": "Zr3Ir7Si4", "space_group": "C2/m", "property": "plasma frequency and Fermi velocity", "method": {"name": "r²SCAN", "program": "The DFT code and BoltzTraP2 26.3.1", "known_error": "In our tests on 28 metals, its plasma frequencies missed the measured ones by 13% in the median and were mostly too high, most of all in the magnets Fe and FeSn, at 1.7 and 2.6 times the measured."}, "notes": ["BoltzTraP2 interpolated the bands from 2017 irreducible k-points. The sums over the Fermi surface are at 300 K, without spin–orbit coupling. The plasma frequency is Drude's, unscreened. All electrons are taken to have one mean free path λ, which isn't calculated. Correlations that make electrons heavier are left out."], "values": {"plasma_frequency_eV": 2.87, "rms_fermi_velocity_1e5_m_per_s": 3.61, "resistivity_times_mean_free_path_1e-16_ohm_m2": 23.4, "lowest_plasma_frequency_eV": 2.52, "highest_plasma_frequency_eV": 3.29, "resistivity_times_mean_free_path_along_best_axis_1e-16_ohm_m2": 18.3, "resistivity_times_mean_free_path_along_worst_axis_1e-16_ohm_m2": 28.4}, "structure": {"cell": {"a": 14.677, "b": 3.922, "c": 8.97, "beta": 123.72}, "sites": [["Zr", "2a", 0, 0, 0], ["Zr", "4i", 0.327, 0, 0.3319], ["Ir", "2c", 0, 0, 0.5], ["Ir", "4i", 0.1642, 0, 0.429], ["Ir", "4i", 0.3055, 0, 0.9584], ["Ir", "4i", 0.4928, 0, 0.7202], ["Si", "4i", 0.1133, 0, 0.835], ["Si", "4i", 0.3328, 0, 0.7267]], "relaxed_in": "r²SCAN", "starting_structure": "a guess, made by putting other elements into another crystal's structure, and relaxing or resizing it with learned potentials"}, "ground_state": {"method": "r²SCAN", "program": "dft", "energy_above_hull_meV_per_atom": 0, "magnetic_order": "none"}, "notes_on_the_results": {"notes": ["The plasma frequency is 3.29 eV at 19° from c, 2.73 along b and 2.52 at 19° from the normal to the bc plane, with a root mean square of 2.87. On their own k-mesh, these sums have 0.37 states per eV and atom at the Fermi level.", "The resistivity times λ is 18.3 × 10⁻¹⁶ Ω m² at 17° from c, 26.1 along b and 28.4 at 17° from the normal to the bc plane, with a harmonic mean of 23.4."]}, "run_times": {"this_property": ["r²SCAN single point with band energies, 8 runs (14 atoms, 240 k-points): from 21 s (bands at 111 k-points) to 46 s (bands at 1,008 k-points) on 16 vCPUs (AMD EPYC), summing to 4.4 min.", "BoltzTraP2, band interpolation and Boltzmann transport, 4 runs (14 atoms, 6 bands): from 3 s (111 irreducible k-points) to 18 s (2,017 irreducible k-points) on 4 vCPUs (Intel Xeon), summing to 28 s.", "Together these used 72 vCPU-minutes."]}}